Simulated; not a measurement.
{"property": "local vibrational modes of a defect", "host": "wurtzite GaN", "formula": "GaN", "defect": "B on a site of Ga", "symbol": "B_Ga", "charge": "+1", "space_group_of_the_host": "P6_3mc", "series": ["Local modes of an atom on a site of Ga in wurtzite GaN", "Local modes of B_Ga in wurtzite GaN, by charge", "Local modes of B_Ga(+1) across hosts"], "method": "Every value is calculated by DFT, and not measured, in the plane-wave PAW program VASP 6.6.1, and is in the meta-GGA r²SCAN unless it's under another method's name. The cell has 72 sites, on the lattice of r²SCAN in our DFT code, with one mean-value k-point, a cutoff of 500 eV and the PAW files B_GW, Ga_d_GW and N_GW_new. Its charge has a uniform background, and its forces no correction for that. Each run began with a rough one in PBEsol, from neutral atoms, whose mismatch in charge can set off a BRMIX warning there. The form and spin that it starts from were the lowest at this charge in HSE06, in a search of many sites, shapes and spins in our DFT code, on an earlier build, in which this charge is stable for some Fermi levels. That leaves out states whose carrier spreads into the host's bands. Such a search misses a lower form in about 4% of cases. r²SCAN relaxed that start, and moved the light atom (B#1) by ±0.02 Å along three axes. The other force constants began as the perfect supercell's in r²SCAN, with guessed springs for new bonds. Those that a local mode needs were then calculated, by further moves along it, until at least 95% of it lay along calculated moves. That analysis is by our own code. To compare methods, the screened hybrid HSE06 and the GGAs PBEsol and RPBE were each set to relax the defect in that cell, and to move it there along the highest of those modes, up to three (only the highest of a degenerate set), allowing for a small change in their shape. All keep that one lattice. Each method's own would change its values. There is no dispersion term, spin–orbit coupling, temperature or zero-point expansion of the lattice.", "lab_check": "For modes of heavier atoms, r²SCAN passed a check against 45 measured lines in semiconductors, with none in an oxide. It found no mode for one. Its harmonic values of the rest were 2.0% off on average and 9% at worst, and its changes between defects in one host were 8% off, with the right sign in 269 of the 270 that were over 3%. HSE06 was about 2% off, and PBEsol and RPBE 3 to 4% too low. Over both H and heavier atoms, 45 isotope shifts were 4.6% off. Most of the measured lines were read in abstracts, reviews and tables, and no mode in a gap of the host's bands was among them.", "known_error": "In 95 defects in oxides, nitrides and other crystals with wide gaps, a cell of about twice this size changed local modes by 0.5% on average and 2.6% at most, but for one that relaxed otherwise. A 2×2×2 k-mesh changed those of about 120 defects by 0.2% on average and 3% at most. Harder PAW files at 950 eV changed 115 defects' modes by 0.5% on average and 7% at most. Moving every atom changed three defects' by at most 0.2%. A mode near a band's edge can count as local in one cell and not in another, and one can be missed if it's weakly localised, above all in a gap, or if it lies mostly on a displaced neighbour. Under 1,000 cm⁻¹ HSE06's values, which come from its forces, are now and then rough. ", "definitions": "A local mode here lies outside the perfect crystal's phonon bands (over 1% above their top, or in a gap and 2.5% clear of them), and has at least 30% of its kinetic energy on the light atoms and their neighbours. The defect's other atoms may have modes of their own, which are given apart, and only where they were calculated and lie over 2% above the bands. The point group is that of the atoms within about 3 Å of the defect, to 0.05 Å. Modes that it makes degenerate are given as one, at their mean, since the cell's shape and its k-points can split them, and can lower the point group too. Wavenumbers are harmonic unless they're called anharmonic, and are for each element's commonest isotope. Whether a mode shows in infrared absorption or Raman scattering isn't calculated. A light atom's force constants and own wavenumbers are with every other atom held, along its three principal axes, and aren't lines of a spectrum. Its quartiles are those of the wavenumbers among which its kinetic energy along that axis is shared once all atoms move. Inside the host's bands these are rough, since they rest mostly on the perfect crystal's force constants, and are no sharp lines. A small v is a vacancy.", "notes": ["In the search this charge was stable over less than 0.15 eV of Fermi levels in HSE06 and not stable in r²SCAN, so it may not occur in equilibrium.", "PBEsol has no values, as by our test it relaxed to another structure, or put the unpaired electrons elsewhere.", "RPBE has no values, as by our test it relaxed to another structure, or put the unpaired electrons elsewhere."], "structure_in_r²SCAN": {"shape": "One B lies 0.48 Å from a 4-fold site of Ga, with 3 N at 1.53 to 1.54 Å.", "point_group": "C3v", "atoms_Å": {"B#1": "0.000 0.000 0.000", "N#2": "-1.319 -0.764 -0.124", "N#3": "1.324 -0.761 -0.124", "N#4": "0.000 1.532 -0.127", "N#5": "-0.001 0.006 2.671"}, "largest_force_left_eV/Å": 0.003}, "electrons_in_r²SCAN": {"net_spin_μB": 1, "moments_in_the_atoms'_spheres_μB": {"N#5": 0.54}, "least_gap_within_one_spin_at_the_k_point_eV": 0.94, "energies_of_other_net_spins_above_it_unrelaxed_eV": {"3 μB": 3.52}}, "top_of_the_host's_phonon_bands_in_r²SCAN": "742 cm⁻¹, from the force constants of a perfect cell of 156 sites. Those lack the long-range field of the longest longitudinal optical waves, which may lie higher, or in a gap. Without that field a gap among the optical bands can also close, and a mode in it then isn't listed.", "local_modes": [{"r²SCAN_wavenumber_cm⁻¹": 912, "degeneracy": 2, "split_in_this_cell_into_cm⁻¹": [919, 905], "lies": "23% above the host's phonon bands", "shares_of_its_kinetic_energy": {"B#1": 0.67, "N#2": 0.1, "N#3": 0.1, "N#4": 0.08}, "isotopes_in_r²SCAN": [{"change": "¹⁰B in place of ¹¹B at B#1", "wavenumber_cm⁻¹": 942, "shift_cm⁻¹": 30.0}], "by_method_cm⁻¹": {"r²SCAN": 919, "HSE06": 943}, "methods'_range_as_%_of_their_mean": 2.6}, {"r²SCAN_wavenumber_cm⁻¹": 801, "degeneracy": 1, "lies": "8% above the host's phonon bands", "motion": "It's mostly a motion of other atoms, with under a tenth of its kinetic energy on B#1.", "shares_of_its_kinetic_energy": {"N#4": 0.32, "N#3": 0.31, "N#2": 0.3}, "moves_for_a_longest_of_1": {"B#1": "-0.01 -0.06 -0.06", "N#2": "-0.86 -0.47 0.07", "N#3": "0.87 -0.46 0.07", "N#4": "0.00 1.00 0.07"}, "changes_of_bonds_with_those_moves": {"B#1–N#2": 0.92, "B#1–N#3": 0.96, "B#1–N#4": 1.05}, "by_method_cm⁻¹": {"r²SCAN": 801, "HSE06": 811}, "methods'_range_as_%_of_their_mean": 1.3}, {"r²SCAN_wavenumber_cm⁻¹": 503, "degeneracy": 1, "lies": "in the gap between the host's phonon bands, from 342 to 538 cm⁻¹", "motion": "It's mostly a motion of other atoms, with under a tenth of its kinetic energy on B#1.", "shares_of_its_kinetic_energy": {"N#3": 0.32, "N#2": 0.3, "N#4": 0.3}, "moves_for_a_longest_of_1": {"N#2": "0.49 -0.83 -0.06", "N#3": "0.48 0.88 0.03", "N#4": "-0.96 0.02 0.04"}, "by_method_cm⁻¹": {"r²SCAN": 503, "HSE06": 500}, "methods'_range_as_%_of_their_mean": 0.7}, {"r²SCAN_wavenumber_cm⁻¹": 485, "degeneracy": 2, "split_in_this_cell_into_cm⁻¹": [486, 483], "lies": "in the gap between the host's phonon bands, from 342 to 538 cm⁻¹", "motion": "It's mostly a motion of other atoms, with under a tenth of its kinetic energy on B#1.", "shares_of_its_kinetic_energy": {"N#3": 0.28, "N#2": 0.28, "N#4": 0.28}}, {"r²SCAN_wavenumber_cm⁻¹": 418, "degeneracy": 1, "lies": "in the gap between the host's phonon bands, from 342 to 538 cm⁻¹", "shares_of_its_kinetic_energy": {"B#1": 0.3, "N#2": 0.17, "N#4": 0.17, "N#3": 0.16}, "moves_for_a_longest_of_1": {"B#1": "0.00 0.06 1.00", "N#2": "0.00 0.06 0.67", "N#3": "-0.01 0.04 0.64", "N#4": "0.01 0.05 0.66", "N#5": "0.00 0.00 0.09"}, "direction_of_B#1's_move": "3° from the c axis", "isotopes_in_r²SCAN": [{"change": "¹⁰B in place of ¹¹B at B#1", "wavenumber_cm⁻¹": 424, "shift_cm⁻¹": 5.8}]}, {"r²SCAN_wavenumber_cm⁻¹": 411, "degeneracy": 2, "split_in_this_cell_into_cm⁻¹": [413, 410], "lies": "in the gap between the host's phonon bands, from 342 to 538 cm⁻¹", "shares_of_its_kinetic_energy": {"N#2": 0.21, "N#4": 0.2, "N#3": 0.2, "B#1": 0.2}, "isotopes_in_r²SCAN": [{"change": "¹⁰B in place of ¹¹B at B#1", "wavenumber_cm⁻¹": 415, "shift_cm⁻¹": 3.6}]}], "light_atoms_in_r²SCAN": [{"atom": "B#1", "neighbours_Å": {"N#2": 1.529, "N#3": 1.532, "N#4": 1.537}, "principal_axes": [{"axis": "-1.00 -0.10 0.00", "force_constant_eV/Å²": 25.7, "own_wavenumber_cm⁻¹": 796, "quartiles_cm⁻¹": [480, 920, 920]}, {"axis": "-0.10 1.00 0.00", "force_constant_eV/Å²": 24.9, "own_wavenumber_cm⁻¹": 784, "quartiles_cm⁻¹": [490, 900, 900]}, {"axis": "0.00 0.00 1.00", "force_constant_eV/Å²": 14.4, "own_wavenumber_cm⁻¹": 597, "quartiles_cm⁻¹": [420, 650, 710]}]}], "bonds_by_method_Å": {"mean from B#1 to N#2, N#3 and N#4": {"r²SCAN": 1.533, "HSE06": 1.531}}, "host_crystal": {"primitive_cell_Å": ["3.1839 0.0000 0.0000", "-1.5920 2.7574 0.0000", "0.0000 0.0000 5.1846"], "supercell_matrices": {"72 sites": [[-2, 1, 1], [2, -1, 1], [3, 3, 1]]}}, "run_times": ["r²SCAN relaxation, force constants and local modes, in VASP, in the small cell (72 atoms): 12,286 s on 16 vCPUs (AMD EPYC).", "HSE06 relaxation and displacements, in VASP, in the small cell (72 atoms): 5,015 s on 32 vCPUs (AMD EPYC).", "PBEsol relaxation and displacements, in VASP, in the small cell (72 atoms): 1,906 s on 16 vCPUs (AMD EPYC).", "RPBE relaxation and displacements, in VASP, in the small cell (72 atoms): 1,398 s on 16 vCPUs (AMD EPYC).", "r²SCAN single point at another spin, in VASP, in the small cell (72 atoms): 233 s on 16 vCPUs (AMD EPYC)."]}